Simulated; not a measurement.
{"property": "nucleation of a metal on a surface: a small cluster, flat against heaped", "metal": "Al", "atoms": 6, "substrate": "a free monolayer of MoS₂, with one top S in 16 missing", "series": ["Al clusters on a free monolayer of MoS₂, with one top S in 16 missing, by the number of atoms", "Clusters of 6 atoms on a free monolayer of MoS₂, with one top S in 16 missing, by the metal", "Clusters of 6 Al atoms, by the substrate"], "slab": "The sheet has the bulk crystal's lattice, and one atom is held so that it can't drift. Its cell has 47 atoms.", "method": "Plane-wave PAW DFT, with a dipole correction, a 2×2 k-mesh and 0.03 eV of Gaussian smearing, from which the energies are extrapolated to none. r²SCAN+rVV10 (cutoff 450 eV) chose the structures. PBEsol (420 eV) and rev-vdW-DF2 (420 eV) relaxed those again wherever they give a value, with no wider search. All are on r²SCAN+rVV10's lattice. HSE06+D3(BJ) (420 eV) gives single points on r²SCAN+rVV10's structures. In the DFT code each final energy had a search for lower electronic states with collinear spins, which doesn't try every magnetic order. There is no spin–orbit, zero-point or thermal term, and no vibrations were calculated. The free atom is in each method's lowest state, which needn't be the real atom's.", "search": "The learned potentials PET-MAD-S v1.6.0 and PET-OMat-S v1.0.0 (with D3) and a third one relaxed 510 random, grown and altered starts, and any that split or came within 4.3 Å of its periodic image was dropped. r²SCAN+rVV10 at 450 eV on a 1×1 k-mesh shifted off Γ began to relax 20 of their low structures, and went on with 8, of which 4 had the full settings. A potential also chose some of the relaxations' steps, but every structure here ends on DFT's own forces (at most 0.06 eV/Å, or 0.08 in the other relaxed methods).", "definitions": "A cluster is heaped if an atom sits on top of others, or stands over 1.2 Å above one and clearly further from the slab, so an upright one counts. Any other is called flat, and can be tilted, puckered or even three-dimensional. Either may be a saddle. One under which a bond of the slab has parted counts apart, as reacted. Reactions, alloying and defects weren't searched for. But for their difference, the energies are of the lower of flat and heaped, and a positive binding is a gain.", "known_errors": "This method missed our own marks against measurements. In r²SCAN+rVV10, dimers' binding on metals had a median error of 47% (0.09 eV; always guessing the measured median gives 34%), too strong in 6 of 14, with the right sign in 10 of 11 changes over 0.1 eV. Lone atoms' binding, nearly all on metals, had a median error of 26% (0.53 eV; always guessing the measured median gives 15%), too strong in 21 of 26, with the right sign in 48 of 62 changes over 0.1 eV. Whether the flat cluster of six is the lower gave the observed wetting in 50 of 59 pairs, and wrongly said 'wets' in 9 and 'does not wet' in 0, while guessing that metals alone are wetted gets 50. No nitride, silica or passivated face was among these. A search of twice the effort from another seed, on 25 random pairs of this sort, ended over 0.1 eV lower for 8 of 129 structures and as much higher for 1 (by at most 1.2 eV, or 11% of that one's binding against free atoms). It found 6 forms that the first hadn't, and missed 3. With a denser mesh (and a metal one layer thicker) or a wider sheet, the binding per atom of 12 clusters of four against free atoms moved by at most 0.09 eV (2%). Heaped less flat moved by at most 0.11 eV (10% of its mean size), but for one case whose new search missed the lowest heap, by 2.0 eV.", "doubts": ["The lone adatom sits in the cell's one vacancy, so a binding against lone adatoms or smaller clusters sets one cluster on one vacancy against parts that each have their own. It's far weaker than the binding of an atom that arrives over the perfect sheet, and a negative value doesn't mean that the atoms repel."], "note": "Its flat form's atoms differ in height by 1.9 Å, so that form isn't a level layer.", "energies_eV": {"heaped less flat, for the whole cluster (positive if flat is lower)": {"r²SCAN+rVV10": -0.34, "PBEsol": -0.1, "rev-vdW-DF2": -0.01, "HSE06+D3(BJ)": -0.16}, "binding per atom, against lone adatoms": {"r²SCAN+rVV10": -0.12, "PBEsol": 0.0, "rev-vdW-DF2": 0.04, "HSE06+D3(BJ)": -0.43}, "binding of the last atom, against a lone adatom": {"r²SCAN+rVV10": -0.12, "PBEsol": -0.17, "rev-vdW-DF2": -0.13}, "energy per atom over the bulk metal": {"r²SCAN+rVV10": 0.88, "PBEsol": 0.85, "rev-vdW-DF2": 0.73}, "binding per atom, against free atoms": {"r²SCAN+rVV10": 2.86, "PBEsol": 2.96, "rev-vdW-DF2": 2.62, "HSE06+D3(BJ)": 3.0}, "binding against two clusters, of 4 and 2 atoms": {"r²SCAN+rVV10": -1.04, "PBEsol": -1.24, "rev-vdW-DF2": -1.1, "HSE06+D3(BJ)": -1.8}, "binding against two clusters, of 3 and 3 atoms": {"r²SCAN+rVV10": -0.72, "PBEsol": -1.0, "rev-vdW-DF2": -0.98}}, "agreement_on_the_sign": {"heaped less flat, for the whole cluster (positive if flat is lower)": "too close to tell, as a value is within 0.05 eV of zero", "binding per atom, against lone adatoms": "too close to tell, as a value is within 0.04 eV of zero"}, "structures_in_r²SCAN+rVV10": {"surface_cell_ang": [[12.69, 0.0], [-6.35, 10.99]], "flat": {"shape": "three-dimensional", "raised_atoms": 0, "distances_between_neighbours_ang": [2.53, 2.63, 2.63, 2.64, 2.79, 2.8, 2.82, 2.82, 2.98, 2.99], "each_atom's_nearest_in_the_slab_ang": ["Mo 2.69, Mo 2.69, Mo 2.79, S 3.00, S 3.00", "S 2.47", "S 2.48", "S 2.49, S 2.49", "S 2.40", "S 2.40"], "heights_over_the_clean_slab's_highest_atom_but_H_ang": [0.39, 2.23, 2.24, 1.78, 2.18, 2.18], "largest_move_of_a_slab_atom_but_H_ang": 0.14, "atoms'_Hirshfeld_moments_muB": [0.0, -0.3, 0.3, 0.0, 0.0, 0.0], "moment_of_the_cell_muB": 0.0, "highest_filled_and_lowest_empty_level_on_the_mesh_from_the_vacuum_eV": [-4.27, -3.85], "binding_within_the_cluster_lifted_off_and_frozen_eV": 11.33, "binding_of_that_frozen_cluster_to_the_slab_eV": 5.47, "distance_to_its_periodic_image_ang": 8.2, "atoms_from_its_middle_ang": ["Al 0.00 0.00 -1.44", "Al -1.69 -1.62 0.40", "Al 0.56 2.28 0.41", "Al -1.94 1.12 -0.06", "Al 0.91 -1.99 0.35", "Al 2.17 0.21 0.35"], "nearest_slab_atoms_ang": ["S 1.39 -2.62 -1.92", "S 2.96 0.10 -1.92", "S -1.77 -2.59 -1.87", "S 1.36 2.83 -1.87", "S -1.81 2.88 -1.82", "S -3.40 0.12 -1.82", "Mo 1.42 1.04 -3.48", "Mo -0.20 -1.75 -3.48", "Mo -1.77 1.02 -3.35"]}, "heaped": {"shape": "three-dimensional", "raised_atoms": 3, "distances_between_neighbours_ang": [2.54, 2.54, 2.61, 2.61, 2.63, 2.63, 2.7, 2.7, 2.72, 2.72], "each_atom's_nearest_in_the_slab_ang": ["S 2.35, S 2.38", "S 2.35, S 2.38", "S 4.02", "S 4.30", "Mo 2.57, Mo 2.73, Mo 2.73", "S 4.02"], "heights_over_the_clean_slab's_highest_atom_but_H_ang": [1.62, 1.62, 3.94, 2.88, 0.28, 3.94], "largest_move_of_a_slab_atom_but_H_ang": 0.15, "bader_charge_e": 2.72, "atoms'_Hirshfeld_moments_muB": [0.0, 0.0, 0.0, 0.0, 0.0, 0.0], "moment_of_the_cell_muB": 0.0, "highest_filled_and_lowest_empty_level_on_the_mesh_from_the_vacuum_eV": [-4.88, -4.34], "binding_within_the_cluster_lifted_off_and_frozen_eV": 11.58, "binding_of_that_frozen_cluster_to_the_slab_eV": 5.56, "distance_to_its_periodic_image_ang": 8.8, "atoms_from_its_middle_ang": ["Al 1.93 0.05 -0.76", "Al -1.92 0.05 -0.76", "Al 1.30 1.11 1.56", "Al 0.00 -1.03 0.50", "Al 0.00 -1.29 -2.10", "Al -1.31 1.11 1.56"], "nearest_slab_atoms_ang": ["S -1.62 1.72 -2.39", "S 1.62 1.71 -2.39", "S -3.21 -1.05 -2.44", "S 3.21 -1.05 -2.44", "Mo 0.00 -2.95 -4.06", "Mo 1.60 -0.12 -3.98", "Mo -1.60 -0.12 -3.97", "S 1.56 -3.80 -2.45", "S -1.56 -3.80 -2.45"]}}, "states_in_HSE06+D3(BJ)": {"flat": {"moment_of_the_cell_muB": 0.0, "highest_filled_and_lowest_empty_level_on_the_mesh_from_the_vacuum_eV": [-4.3, -3.65]}, "heaped": {"moment_of_the_cell_muB": 0.0, "highest_filled_and_lowest_empty_level_on_the_mesh_from_the_vacuum_eV": [-4.99, -4.13]}, "clean slab": {"band_edges_from_the_vacuum_on_a_3x3_mesh_through_Gamma_eV": [-6.25, -4.62]}, "D3's_part_of_heaped_less_flat_which_can_jump_with_coordination_eV": 0.39}, "lone_adatom": {"binding_against_the_free_atom_eV": {"r²SCAN+rVV10": 2.98, "PBEsol": 2.96, "rev-vdW-DF2": 2.58, "HSE06+D3(BJ)": 3.43}, "in_r²SCAN+rVV10": {"each_atom's_nearest_in_the_slab_ang": ["Mo 2.75, Mo 2.75, Mo 2.75, S 3.15, S 3.15, S 3.15"], "heights_over_the_clean_slab's_highest_atom_but_H_ang": [0.41], "largest_move_of_a_slab_atom_but_H_ang": 0.1, "bader_charge_e": 0.8, "atoms'_Hirshfeld_moments_muB": [0.8], "moment_of_the_cell_muB": 3.0, "highest_filled_and_lowest_empty_level_on_the_mesh_from_the_vacuum_eV": [-5.73, -4.92]}}, "free_atom's_unpaired_electrons": {"r²SCAN+rVV10": 1.0, "PBEsol": 1.0, "rev-vdW-DF2": 1.0, "HSE06+D3(BJ)": 1.0}, "bulk_metal_cohesive_energy_eV": {"r²SCAN+rVV10": 3.74, "PBEsol": 3.81, "rev-vdW-DF2": 3.35}, "clean_slab_in_r²SCAN+rVV10": {"band_edges_from_the_vacuum_on_a_3x3_mesh_through_Gamma_eV": [-6.02, -4.85]}, "other_runs": "Those of the lone adatom, the clean slab and the other references are in this pair's record of two atoms, and each smaller cluster's in its own.", "run_times": ["relaxations with a learned potential, and not DFT, 5 runs (53 atoms): 1 to 20 s each on one shared H100.", "search for a cluster's structures on the learned potential PET-MAD-S v1.6.0 (53 atoms): 229 s on 8 vCPUs (AMD EPYC).", "search for a cluster's structures on the learned potential PET-OMat-S v1.0.0 (53 atoms): 232 s on 8 vCPUs (AMD EPYC).", "r²SCAN+rVV10 points of a first look at a cluster, in the DFT code, 8 runs (53 atoms): 66 to 239 s each on 8 vCPUs (AMD EPYC, Intel Xeon).", "r²SCAN+rVV10 points of a first look at a cluster (first steps chosen on PET-MAD-S v1.6.0, corrected to them), in the DFT code, 7 runs (53 atoms): 72 to 297 s each on 8 vCPUs (AMD EPYC, Intel Xeon).", "r²SCAN+rVV10 points of a first look at a cluster (first steps chosen on PET-OMat-S v1.0.0, corrected to them), in the DFT code, 5 runs (53 atoms): 58 to 182 s each on 8 vCPUs (AMD EPYC, Intel Xeon).", "r²SCAN+rVV10 points that relax a cluster (first steps chosen on PET-OMat-S v1.0.0, corrected to them), in the DFT code, 3 runs (53 atoms): 79 to 384 s each on 8 vCPUs (AMD EPYC 9755, Intel Xeon).", "r²SCAN+rVV10 points that relax a cluster, in the DFT code, 3 runs (53 atoms): 28 to 40 s each on 8 vCPUs (AMD EPYC, Intel Xeon).", "r²SCAN+rVV10 points that relax a cluster (first steps chosen on PET-MAD-S v1.6.0, corrected to them), in the DFT code, 2 runs (53 atoms): 133 to 465 s each on 8 vCPUs (AMD EPYC, Intel Xeon).", "r²SCAN+rVV10 points that relax a cluster, with the search for lower states (first steps chosen on PET-OMat-S v1.0.0, corrected to them), in the DFT code, 2 runs (53 atoms): 416 to 905 s each on 16 vCPUs (AMD EPYC, AMD EPYC 9755).", "r²SCAN+rVV10 points that relax a cluster, with the search for lower states, in the DFT code (53 atoms): 160 s on 16 vCPUs (AMD EPYC).", "r²SCAN+rVV10 points that relax a cluster, with the search for lower states (first steps chosen on PET-MAD-S v1.6.0, corrected to them), in the DFT code (53 atoms): 255 s on 16 vCPUs (Intel Xeon).", "PBEsol points that relax a cluster, with the search for lower states (first steps chosen on PET-OMat-S v1.0.0, corrected to them), in the DFT code (53 atoms): 396 s on 16 vCPUs (Intel Xeon).", "rev-vdW-DF2 points that relax a cluster, with the search for lower states (first steps chosen on PET-OMat-S v1.0.0, corrected to them), in the DFT code (53 atoms): 110 s on 16 vCPUs (AMD EPYC).", "HSE06+D3(BJ) single point of a cluster on its slab, with the search for lower states, in the DFT code, 2 runs (53 atoms): 878 to 891 s each on 32 vCPUs (Intel Xeon).", "r²SCAN+rVV10 single points of a cluster lifted off its slab, with the search for lower states, in the DFT code, 2 runs (6 atoms): 409 to 523 s each on 8 vCPUs (AMD EPYC 9755).", "PBEsol points that relax a cluster, with the search for lower states, in the DFT code (53 atoms): 58 s on 16 vCPUs (AMD EPYC).", "rev-vdW-DF2 points that relax a cluster, with the search for lower states, in the DFT code (53 atoms): 134 s on 16 vCPUs (Intel Xeon)."]}